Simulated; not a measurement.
{"material": "C2/m Pt₃Si(10-1) on Pa-3 FeS₂(100)", "family": "metals on semiconductors and insulators", "design": {"substrate": "FeS2", "film": "Pt3Si", "fit": 1}, "method": "One abrupt interface between two stoichiometric slabs in vacuum, at 0 K, with the film strained to the substrate. Indices are on the axes of each space group's standard setting. Each crystal was relaxed beforehand in r²SCAN+rVV10 in VASP. The learned potential PET-MAD ranked its faces and endings, and with D3 chose the arrangement, and but for magnetic metals and some other magnets set the film's thinning and inner displacements and each slab's far face, which DFT holds as they are. r²SCAN+rVV10 in our DFT code (PAW, 480 eV, dipole correction) relaxed up to 6 Å on each side of the interface, and the same atoms of each slab alone, for up to three pairs of endings. The values are those of the pair with the highest work of separation less the cost of its two cuts, which is the potential's less what the bare slabs gain in DFT. Band edges are those of the unstrained bulk crystals in HSE06, plus any spin–orbit shift from r²SCAN in VASP, lined up by the atoms' potentials in each slab's middle, and followed to the interface along any field there.", "check_against_measurements": {"summary": "The barriers were compared with published measurements on 249 pairs, whatever face was measured and with a pair's two barriers related by its measured gap, and were 0.45 eV off for electrons and 0.53 for holes (root mean square), with the largest misses on wide gaps. Their differences between two substrates under one metal beat predicting none, though for electrons only narrowly without the gaps of over 5 eV, but those between two metals on one substrate didn't: they were 0.44 eV off against 0.38, though 70% of those measured at 0.2 eV or more had the right sign. The works were compared with those of 62 pairs, mostly from liquid drops on ceramics or glass and then raised by 28% (the median by which the solid metals' calculated surface energies exceed their liquids' measured surface tensions), and were 0.76 J/m² too high on average, most of all on nitrides, SiC and diamond, and their differences were worse than predicting none (1.04 against 0.54 J/m²). The dipole is unchecked. Where two metals' barriers were calculated to differ by 0.65 eV or more, the measured difference was typically a third of that, so a ranking of metals is the calculation's, and may not hold in real contacts. The 25 electron barriers that were calculated at 0.6 eV or less, with 1.5 eV or more for holes, were 0.5 eV too low on average. About a fifth of the library was added after this comparison: most of its magnets, ordered alloys and semimetals, every crystal of over 24 atoms, and those with Pr, Nd or a noble gas. Eleven electron barriers with those metals, seven of them Cr's, were then 0.77 eV off, or 0.43 without Cr on BN, which was 2.2 eV too low. Three more were stopped unfinished.", "properties": {"electron barrier": {"bar": "missed, with an error in a change of substrate of 0.63 eV, against a bar of 0.40 and 1.31 for predicting no change", "least_change_taken_as_resolved": "0.65 eV"}, "hole barrier": {"bar": "missed, with an error in a change of substrate of 0.80 eV, against a bar of 0.40 and 1.71 for predicting no change", "least_change_taken_as_resolved": "0.8 eV"}}, "failed": {"a barrier's change between two metals on one substrate": "an error of 0.44 eV, against a bar of 0.40 and 0.38 for predicting no change", "work of separation": "an error in a change of 1.04 J/m², against a bar of 0.45 and 0.54 for predicting no change"}}, "known_limit": "Against measurements of liquid metals on crystals with a gap, this method's works of separation did worse than predicting no change. They are those of ideal, clean faces, and can be many times the measured ones, above all on diamond, SiC and nitrides.", "warnings": ["Nothing tests how far the two crystals would react in time, or whether this interface could be grown. Other faces, endings or oxygen contents can give very different values."], "caution": "Some of these results are doubtful; see the notes after them.", "substrate": {"formula": "FeS2", "space_group": "Pa-3", "lattice_lengths_A": [5.389, 5.389, 5.389], "face": "(100)", "cells_in_the_ending": 1, "outer_planes_before_relaxing": "S₂, Fe₂ at 0.6 Å, S₂ at 1.2 Å, S₂ at 2.7 Å", "on_the_relaxed_bare_face": "each element's outermost atom lies at a depth of 0.0 Å for S and 0.7 Å for Fe", "hse06_gap_eV": 2.24, "r2scan_rvv10_gap_without_spin_orbit_coupling_eV": 0.92, "spin_orbit_coupling_included": false, "bare_ionisation_energy_eV": 6.45, "bare_electron_affinity_eV": 4.21}, "film": {"formula": "Pt3Si", "space_group": "C2/m", "lattice_lengths_A": [7.682, 7.844, 5.382], "face": "(10-1)", "cells_in_the_ending": 1, "outer_planes_before_relaxing": "Si, Pt at 0.3 Å, Pt₄ at 1.1 Å, Pt at 1.9 Å", "on_the_relaxed_bare_face": "each element's outermost atom lies at a depth of 0.0 Å for Si and 0.4 Å for Pt", "note": "The lattice lengths are the unstrained crystal's, and the bare levels the strained film's.", "bare_work_function_eV": 5.21}, "fit": "2 cells of Pt₃Si(10-1) on 3 of FeS₂(100), with [101] along [010], in 87.1 Å² and 242 atoms; the film is strained by +3.1% and −4.0% in the plane and +0.6% along its normal", "values": {"electron_barrier_eV": 0.27, "hole_barrier_eV": 1.97, "work_of_separation_J_per_m2": 1.61, "shortest_distance_across_A": 2.22, "interface_dipole_eV": 0.73}, "standard_errors": {"electron_barrier_eV": 0.2, "hole_barrier_eV": 0.2, "interface_dipole_eV": 0.2}, "definitions": {"electron_barrier_eV": "The substrate's conduction edge less the Fermi level.", "hole_barrier_eV": "The Fermi level less the substrate's valence edge.", "work_of_separation_J_per_m2": "The energy to part the interface into two relaxed slabs, with the film still strained.", "shortest_distance_across_A": "The shortest distance between an atom of the substrate and one of the film.", "interface_dipole_eV": "How far joining raises the film's levels against the substrate's, from where a common vacuum level puts them.", "standard_errors": "Rough allowances for tied endings, a field in a slab, charge in r²SCAN's bands or a semimetal's gap on the k-mesh. They aren't statistical, and leave out the method's own error."}, "search": ["the learned potential PET-MAD, with D3's dispersion, relaxed 32 placings, and has a work of separation of 1.67 J/m² for this one", "FeS₂ ends, before relaxing and in one cell of its face, in S₂, Fe₂ at 0.6 Å, S₂ at 1.2 Å, S₂ at 2.7 Å", "Pt₃Si ends, before relaxing and in one cell of its face, in Si, Pt at 0.3 Å, Pt₄ at 1.1 Å, Pt at 1.9 Å"], "other_endings": [], "bonding": "shortest distance across 2.22 Å (Pt–S, the film's atom first); contacts within 1.17 times their covalent radii and 0.7 Å of both atoms' shortest: Pt–S 6.9 per nm² at 2.22–2.46 Å, Si–Fe 2.3 per nm² at 2.36–2.45 Å, Pt–Fe 5.7 per nm² at 2.84–2.98 Å", "structure": {"cell_A": [[5.389, 0.0, 0.0], [0.0, 16.168, 0.0], [0.0, 0.0, 50.4]], "symbols": "S S Fe Fe S S S S Fe Fe S S S S Fe Fe S S S S Fe Fe S S S S Fe Fe S S S S Fe Fe S S S S Fe Fe S S S S Fe Fe S S S S Fe Fe S S S S Fe Fe S S S S Fe Fe S S S S Fe Fe S S S S Fe Fe S S S S Fe Fe S S S S Fe Fe S S S S Fe Fe S S S S Fe Fe S S S S Fe Fe S S S S Fe Fe S S S S Fe Fe S S S S Fe Fe S S S S Fe Fe S S S S Fe Fe S S S S Fe Fe S S S S Fe Fe S S S S Fe Fe S S S S Fe Fe S S Si Pt Pt Pt Pt Pt Pt Si Si Pt Pt Pt Pt Pt Pt Si Si Pt Pt Pt Pt Pt Pt Si Si Pt Pt Pt Pt Pt Pt Si Si Pt Pt Pt Pt Pt Pt Si Si Pt Pt Pt Pt Pt Pt Si Si Pt Pt Pt Pt Pt Pt Si Si Pt Pt Pt Pt Pt Pt Si Si Pt Pt Pt Pt Pt Pt Si Si Pt Pt Pt Pt Pt Pt Si", "substrate_atoms": 162, "positions_from_the_learned_potential_A": [[3.34, 4.75, 6.86], [4.74, 2.06, 6.86], [5.34, 0.07, 7.58], [2.74, 2.76, 7.58], [2.06, 0.66, 8.0], [0.63, 3.36, 8.0], [3.32, 3.32, 9.53], [4.77, 0.63, 9.53], [5.38, 2.69, 10.14], [2.7, 16.16, 10.14], [2.07, 2.06, 10.76], [0.63, 4.76, 10.76], [3.31, 4.77, 12.2], [4.77, 2.08, 12.2], [0.0, 0.0, 12.82], [2.69, 2.69, 12.82], [2.08, 0.62, 13.44], [0.62, 3.31, 13.44], [3.31, 3.31, 14.9], [4.77, 0.62, 14.9], [0.0, 2.69, 15.52], [2.69, 0.0, 15.52], [2.08, 2.08, 16.13], [0.62, 4.77, 16.13], [3.31, 4.77, 17.59], [4.77, 2.08, 17.59], [0.0, 0.0, 18.21], [2.69, 2.69, 18.21], [2.08, 0.62, 18.83], [0.62, 3.31, 18.83], [3.31, 3.31, 20.29], [4.77, 0.62, 20.29], [0.0, 2.69, 20.9], [2.69, 0.0, 20.9], [2.08, 2.08, 21.52], [0.62, 4.77, 21.52], [3.31, 4.77, 22.98], [4.77, 2.08, 22.98], [0.0, 0.0, 23.6], [2.69, 2.69, 23.6], [2.08, 0.62, 24.22], [0.62, 3.31, 24.22], [3.3, 3.32, 25.65], [4.75, 0.62, 25.67], [5.36, 2.68, 26.27], [2.69, 0.01, 26.29], [2.04, 2.07, 26.86], [0.59, 4.78, 26.87], [3.31, 4.73, 28.38], [4.67, 2.01, 28.43], [5.37, 16.09, 29.04], [2.58, 2.66, 28.84], [1.98, 0.72, 29.56], [0.61, 3.39, 29.33], [3.34, 10.14, 6.86], [4.74, 7.45, 6.86], [5.34, 5.45, 7.58], [2.74, 8.15, 7.58], [2.06, 6.05, 8.0], [0.63, 8.75, 8.0], [3.32, 8.71, 9.53], [4.77, 6.02, 9.53], [5.38, 8.08, 10.14], [2.7, 5.38, 10.14], [2.07, 7.45, 10.76], [0.63, 10.15, 10.76], [3.31, 10.16, 12.2], [4.77, 7.46, 12.2], [0.0, 5.39, 12.82], [2.69, 8.08, 12.82], [2.08, 6.01, 13.44], [0.62, 8.7, 13.44], [3.31, 8.7, 14.9], [4.77, 6.01, 14.9], [0.0, 8.08, 15.52], [2.69, 5.39, 15.52], [2.08, 7.46, 16.13], [0.62, 10.16, 16.13], [3.31, 10.16, 17.59], [4.77, 7.46, 17.59], [0.0, 5.39, 18.21], [2.69, 8.08, 18.21], [2.08, 6.01, 18.83], [0.62, 8.7, 18.83], [3.31, 8.7, 20.29], [4.77, 6.01, 20.29], [0.0, 8.08, 20.9], [2.69, 5.39, 20.9], [2.08, 7.46, 21.52], [0.62, 10.16, 21.52], [3.31, 10.16, 22.98], [4.77, 7.46, 22.98], [0.0, 5.39, 23.6], [2.69, 8.08, 23.6], [2.08, 6.01, 24.22], [0.62, 8.7, 24.22], [3.32, 8.71, 25.68], [4.75, 6.02, 25.65], [0.0, 8.09, 26.29], [2.68, 5.4, 26.29], [2.08, 7.46, 26.93], [0.64, 10.15, 26.87], [3.4, 10.09, 28.44], [4.77, 7.44, 28.39], [5.38, 5.38, 28.9], [2.71, 8.01, 29.04], [1.98, 5.99, 29.55], [0.7, 8.79, 29.56], [3.34, 15.53, 6.86], [4.74, 12.84, 6.86], [5.34, 10.84, 7.58], [2.74, 13.54, 7.58], [2.06, 11.44, 8.0], [0.63, 14.14, 8.0], [3.32, 14.1, 9.53], [4.77, 11.41, 9.53], [5.38, 13.47, 10.14], [2.7, 10.77, 10.14], [2.07, 12.84, 10.76], [0.63, 15.54, 10.76], [3.31, 15.55, 12.2], [4.77, 12.85, 12.2], [0.0, 10.78, 12.82], [2.69, 13.47, 12.82], [2.08, 11.4, 13.44], [0.62, 14.09, 13.44], [3.31, 14.09, 14.9], [4.77, 11.4, 14.9], [0.0, 13.47, 15.52], [2.69, 10.78, 15.52], [2.08, 12.85, 16.13], [0.62, 15.55, 16.13], [3.31, 15.55, 17.59], [4.77, 12.85, 17.59], [0.0, 10.78, 18.21], [2.69, 13.47, 18.21], [2.08, 11.4, 18.83], [0.62, 14.09, 18.83], [3.31, 14.09, 20.29], [4.77, 11.4, 20.29], [0.0, 13.47, 20.9], [2.69, 10.78, 20.9], [2.08, 12.85, 21.52], [0.62, 15.55, 21.52], [3.31, 15.55, 22.98], [4.77, 12.85, 22.98], [0.0, 10.78, 23.6], [2.69, 13.47, 23.6], [2.08, 11.4, 24.22], [0.62, 14.09, 24.22], [3.33, 14.1, 25.66], [4.77, 11.41, 25.66], [0.01, 13.48, 26.29], [2.71, 10.77, 26.28], [2.1, 12.87, 26.88], [0.61, 15.55, 26.92], [3.31, 15.52, 28.38], [4.78, 12.81, 28.39], [0.1, 10.74, 28.85], [2.71, 13.46, 28.92], [2.08, 11.48, 29.37], [0.72, 14.09, 29.55], [1.34, 7.17, 43.54], [3.91, 3.13, 43.2], [5.18, 5.62, 42.65], [5.18, 0.64, 42.65], [2.5, 0.92, 42.68], [2.5, 5.34, 42.68], [1.02, 3.13, 41.86], [3.67, 7.17, 41.64], [4.14, 3.13, 40.99], [1.34, 7.17, 40.71], [2.57, 1.64, 39.95], [2.57, 4.62, 39.95], [5.28, 4.95, 39.92], [5.28, 1.31, 39.91], [3.77, 7.17, 39.26], [1.06, 3.13, 38.83], [1.43, 7.17, 38.39], [4.09, 3.12, 38.02], [5.31, 5.68, 37.26], [5.31, 0.57, 37.26], [2.62, 0.88, 37.26], [2.62, 5.37, 37.26], [1.15, 3.13, 36.49], [3.81, 7.17, 36.13], [4.14, 3.13, 35.66], [1.46, 7.16, 35.3], [2.67, 1.56, 34.55], [2.66, 4.69, 34.56], [5.33, 4.99, 34.59], [5.35, 1.28, 34.61], [3.91, 15.26, 33.79], [1.07, 3.13, 33.69], [1.48, 7.13, 32.94], [4.14, 3.14, 32.76], [5.3, 5.6, 31.8], [0.04, 0.63, 31.93], [2.74, 0.85, 31.78], [2.61, 5.35, 31.82], [1.27, 3.07, 31.43], [3.85, 7.21, 30.93], [1.34, 15.25, 43.54], [3.91, 11.21, 43.2], [5.18, 13.7, 42.65], [5.18, 8.72, 42.65], [2.5, 9.0, 42.68], [2.5, 13.42, 42.68], [1.02, 11.21, 41.86], [3.67, 15.25, 41.64], [4.14, 11.21, 40.99], [1.34, 15.26, 40.71], [2.57, 9.72, 39.95], [2.57, 12.7, 39.95], [5.28, 13.03, 39.92], [5.28, 9.39, 39.91], [3.77, 15.25, 39.26], [1.06, 11.21, 38.83], [1.43, 15.25, 38.39], [4.09, 11.21, 38.02], [5.31, 13.76, 37.26], [5.31, 8.66, 37.26], [2.62, 8.96, 37.26], [2.62, 13.46, 37.26], [1.15, 11.21, 36.49], [3.81, 15.25, 36.14], [4.2, 11.22, 35.65], [1.48, 15.26, 35.31], [2.69, 9.67, 34.6], [2.71, 12.77, 34.57], [5.39, 13.1, 34.57], [5.37, 9.33, 34.58], [3.87, 7.17, 33.78], [1.13, 11.21, 33.7], [1.6, 15.23, 32.94], [4.24, 11.21, 32.8], [0.2, 13.67, 31.85], [0.08, 8.71, 31.84], [2.76, 9.0, 31.91], [2.9, 13.44, 31.77], [1.23, 11.19, 31.4], [4.04, 15.25, 30.85]], "relaxed_positions_A": [[3.34, 4.75, 6.86], [4.74, 2.06, 6.86], [5.34, 0.07, 7.58], [2.74, 2.76, 7.58], [2.06, 0.66, 8.0], [0.63, 3.36, 8.0], [3.32, 3.32, 9.53], [4.77, 0.63, 9.53], [5.38, 2.69, 10.14], [2.7, 16.16, 10.14], [2.07, 2.06, 10.76], [0.63, 4.76, 10.76], [3.31, 4.77, 12.2], [4.77, 2.08, 12.2], [0.0, 0.0, 12.82], [2.69, 2.69, 12.82], [2.08, 0.62, 13.44], [0.62, 3.31, 13.44], [3.31, 3.31, 14.9], [4.77, 0.62, 14.9], [0.0, 2.69, 15.52], [2.69, 0.0, 15.52], [2.08, 2.08, 16.13], [0.62, 4.77, 16.13], [3.31, 4.77, 17.59], [4.77, 2.08, 17.59], [0.0, 0.0, 18.21], [2.69, 2.69, 18.21], [2.08, 0.62, 18.83], [0.62, 3.31, 18.83], [3.31, 3.31, 20.29], [4.77, 0.62, 20.29], [0.0, 2.69, 20.9], [2.69, 0.0, 20.9], [2.08, 2.08, 21.52], [0.62, 4.77, 21.52], [3.31, 4.77, 22.98], [4.77, 2.08, 22.98], [0.0, 0.0, 23.6], [2.69, 2.69, 23.6], [2.08, 0.62, 24.22], [0.62, 3.31, 24.22], [3.31, 3.32, 25.65], [4.76, 0.63, 25.68], [5.36, 2.69, 26.28], [2.69, 0.01, 26.3], [2.05, 2.07, 26.88], [0.6, 4.79, 26.88], [3.3, 4.75, 28.38], [4.67, 2.03, 28.44], [5.37, 16.11, 29.06], [2.57, 2.68, 28.86], [1.94, 0.75, 29.6], [0.62, 3.4, 29.36], [3.34, 10.14, 6.86], [4.74, 7.45, 6.86], [5.34, 5.45, 7.58], [2.74, 8.15, 7.58], [2.06, 6.05, 8.0], [0.63, 8.75, 8.0], [3.32, 8.71, 9.53], [4.77, 6.02, 9.53], [5.38, 8.08, 10.14], [2.7, 5.38, 10.14], [2.07, 7.45, 10.76], [0.63, 10.15, 10.76], [3.31, 10.16, 12.2], [4.77, 7.46, 12.2], [0.0, 5.39, 12.82], [2.69, 8.08, 12.82], [2.08, 6.01, 13.44], [0.62, 8.7, 13.44], [3.31, 8.7, 14.9], [4.77, 6.01, 14.9], [0.0, 8.08, 15.52], [2.69, 5.39, 15.52], [2.08, 7.46, 16.13], [0.62, 10.16, 16.13], [3.31, 10.16, 17.59], [4.77, 7.46, 17.59], [0.0, 5.39, 18.21], [2.69, 8.08, 18.21], [2.08, 6.01, 18.83], [0.62, 8.7, 18.83], [3.31, 8.7, 20.29], [4.77, 6.01, 20.29], [0.0, 8.08, 20.9], [2.69, 5.39, 20.9], [2.08, 7.46, 21.52], [0.62, 10.16, 21.52], [3.31, 10.16, 22.98], [4.77, 7.46, 22.98], [0.0, 5.39, 23.6], [2.69, 8.08, 23.6], [2.08, 6.01, 24.22], [0.62, 8.7, 24.22], [3.33, 8.71, 25.68], [4.76, 6.02, 25.66], [0.01, 8.09, 26.3], [2.68, 5.39, 26.29], [2.08, 7.46, 26.93], [0.65, 10.15, 26.89], [3.42, 10.11, 28.46], [4.78, 7.45, 28.39], [5.37, 5.4, 28.93], [2.72, 8.03, 29.07], [1.97, 6.0, 29.58], [0.74, 8.81, 29.62], [3.34, 15.53, 6.86], [4.74, 12.84, 6.86], [5.34, 10.84, 7.58], [2.74, 13.54, 7.58], [2.06, 11.44, 8.0], [0.63, 14.14, 8.0], [3.32, 14.1, 9.53], [4.77, 11.41, 9.53], [5.38, 13.47, 10.14], [2.7, 10.77, 10.14], [2.07, 12.84, 10.76], [0.63, 15.54, 10.76], [3.31, 15.55, 12.2], [4.77, 12.85, 12.2], [0.0, 10.78, 12.82], [2.69, 13.47, 12.82], [2.08, 11.4, 13.44], [0.62, 14.09, 13.44], [3.31, 14.09, 14.9], [4.77, 11.4, 14.9], [0.0, 13.47, 15.52], [2.69, 10.78, 15.52], [2.08, 12.85, 16.13], [0.62, 15.55, 16.13], [3.31, 15.55, 17.59], [4.77, 12.85, 17.59], [0.0, 10.78, 18.21], [2.69, 13.47, 18.21], [2.08, 11.4, 18.83], [0.62, 14.09, 18.83], [3.31, 14.09, 20.29], [4.77, 11.4, 20.29], [0.0, 13.47, 20.9], [2.69, 10.78, 20.9], [2.08, 12.85, 21.52], [0.62, 15.55, 21.52], [3.31, 15.55, 22.98], [4.77, 12.85, 22.98], [0.0, 10.78, 23.6], [2.69, 13.47, 23.6], [2.08, 11.4, 24.22], [0.62, 14.09, 24.22], [3.33, 14.1, 25.67], [4.78, 11.41, 25.66], [0.02, 13.48, 26.3], [2.72, 10.77, 26.29], [2.1, 12.87, 26.89], [0.62, 15.55, 26.93], [3.32, 15.54, 28.39], [4.79, 12.83, 28.4], [0.12, 10.75, 28.88], [2.73, 13.49, 28.96], [2.08, 11.5, 29.41], [0.73, 14.11, 29.58], [1.32, 7.14, 43.56], [3.89, 3.09, 43.21], [5.16, 5.58, 42.67], [5.16, 0.6, 42.67], [2.47, 0.88, 42.69], [2.47, 5.3, 42.69], [1.0, 3.1, 41.87], [3.65, 7.13, 41.66], [4.12, 3.1, 41.01], [1.32, 7.14, 40.73], [2.55, 1.61, 39.97], [2.55, 4.59, 39.97], [5.26, 4.92, 39.93], [5.26, 1.28, 39.93], [3.75, 7.14, 39.28], [1.04, 3.1, 38.85], [1.41, 7.13, 38.41], [4.06, 3.09, 38.04], [5.29, 5.65, 37.27], [5.29, 0.54, 37.27], [2.59, 0.85, 37.28], [2.59, 5.34, 37.27], [1.12, 3.09, 36.51], [3.77, 7.14, 36.16], [4.13, 3.1, 35.67], [1.43, 7.14, 35.35], [2.67, 1.51, 34.57], [2.66, 4.68, 34.58], [5.34, 4.96, 34.61], [5.35, 1.23, 34.62], [3.9, 15.23, 33.82], [1.11, 3.09, 33.73], [1.54, 7.1, 32.98], [4.16, 3.11, 32.82], [5.33, 5.59, 31.86], [0.02, 0.58, 31.94], [2.74, 0.84, 31.81], [2.66, 5.3, 31.84], [1.23, 3.06, 31.48], [3.88, 7.16, 30.93], [1.32, 15.22, 43.56], [3.89, 11.18, 43.21], [5.16, 13.67, 42.67], [5.16, 8.69, 42.67], [2.47, 8.97, 42.69], [2.47, 13.39, 42.69], [1.0, 11.18, 41.87], [3.65, 15.22, 41.66], [4.12, 11.18, 41.01], [1.32, 15.22, 40.73], [2.55, 9.69, 39.97], [2.55, 12.67, 39.97], [5.26, 13.0, 39.93], [5.26, 9.36, 39.93], [3.75, 15.22, 39.28], [1.04, 11.18, 38.85], [1.41, 15.22, 38.41], [4.06, 11.18, 38.04], [5.29, 13.73, 37.27], [5.29, 8.62, 37.27], [2.59, 8.93, 37.28], [2.59, 13.42, 37.27], [1.12, 11.18, 36.51], [3.78, 15.22, 36.16], [4.17, 11.18, 35.67], [1.44, 15.22, 35.35], [2.66, 9.62, 34.59], [2.68, 12.74, 34.57], [5.37, 13.08, 34.59], [5.35, 9.29, 34.59], [3.88, 7.12, 33.83], [1.11, 11.18, 33.72], [1.6, 15.21, 32.98], [4.22, 11.17, 32.82], [0.18, 13.66, 31.87], [0.09, 8.66, 31.88], [2.8, 8.96, 31.9], [2.9, 13.38, 31.84], [1.24, 11.16, 31.45], [4.0, 15.2, 30.87]], "largest_force_eV_per_A": 0.018}, "notes_on_the_results": {"warnings": ["The Fermi level has reached r²SCAN's own conduction band, whose carriers hold it back, so the barriers are less sure. The edges are read just behind the relaxed atoms."]}, "run_times": ["structure search with the learned potential PET-MAD and D3 (242 atoms): 758 s on 16 vCPUs (AMD EPYC).", "r²SCAN+rVV10 potentials and edges of a bulk crystal in our DFT code (12 atoms): 13 s on 16 vCPUs (AMD EPYC).", "HSE06 band edges of a bulk crystal in our DFT code (12 atoms): 9 s on 16 vCPUs (AMD EPYC).", "r²SCAN+rVV10 relaxation of a slab in our DFT code, 3 runs (80 to 242 atoms): 152 to 1,502 s each on 16 vCPUs (AMD EPYC).", "r²SCAN+rVV10 single point of a slab in our DFT code (242 atoms): 289 s on 60 vCPUs (AMD EPYC).", "r²SCAN+rVV10 single point of a slab in our DFT code, 2 runs (80 to 162 atoms): 106 to 184 s each on 16 vCPUs (AMD EPYC, Intel Xeon)."]}